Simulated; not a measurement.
{"formula": "YAgMo2O8", "space_group": "C2/m", "property": "band gap", "method": {"name": "HSE06, without phonons or spin–orbit coupling, but for the values that name the coupling", "program": "dft", "known_error": "In our tests on 25 oxides of early transition metals to which it gave 2 to 4 eV, HSE06 missed the measured gap, mostly an edge of absorption, by 0.4 eV on average, and was usually too wide."}, "values": {"band_gap_eV": 3.68, "gap_type": "direct", "valence_top_at": "Γ", "conduction_bottom_at": "Γ", "least_direct_gap_eV": 3.68, "band_gap_with_spin_orbit_eV": 3.64}, "structure": {"cell": {"a": 9.849, "b": 10.728, "c": 7.231, "beta": 127.52}, "sites": [["Ag", "4i", 0.1862, 0, 0.5108], ["Y", "4g", 0, 0.1906, 0], ["Mo", "4h", 0, 0.3301, 0.5], ["Mo", "4i", 0.2979, 0, 0.0311], ["O", "4i", 0.0623, 0, 0.8713], ["O", "4i", 0.4773, 0, 0.6644], ["O", "8j", 0.0477, 0.2323, 0.352], ["O", "8j", 0.1708, 0.3703, 0.0879], ["O", "8j", 0.2243, 0.375, 0.75]], "relaxed_in": "r²SCAN", "starting_structure": "a guess, made by putting other elements into another crystal's structure, and relaxing or resizing it with learned potentials"}, "ground_state": {"method": "r²SCAN", "program": "dft", "energy_above_hull_meV_per_atom": 0, "band_gap_eV": 2.57, "magnetic_order": "none"}, "notes_on_the_results": {"notes": ["The gap with spin–orbit coupling is HSE06's, less the 0.04 eV that the coupling takes from the gap in r²SCAN on this structure."]}, "run_times": {"this_property": ["HSE06 single point with band energies (24 atoms, 36 k-points, bands at 6 k-points): 48 s on 16 vCPUs (AMD EPYC).", "r²SCAN+SOC single point with band energies (24 atoms, 36 k-points, with a search for the band edges over many further k-points): 21 s on 16 vCPUs (AMD EPYC).", "Together these used 18 vCPU-minutes.", "Of these, the runs added for a study of the band edges with spin–orbit coupling (methods run: r²SCAN+SOC) used 5.6 vCPU-minutes.", "A calculation may also rest on runs that weren't added for it."]}}